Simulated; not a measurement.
{"formula": "Fr2PaAt6", "space_group": "Fm-3m", "property": "orbital make-up of the electronic states", "method": {"name": "r²SCAN+rVV10, with Löwdin's projections of the states", "program": "our DFT code", "known_error": "In our tests on 61 crystals, our DFT code and VASP agreed within 0.05 eV on a centre and 1 point on a share nine times in ten, but another choice of orbitals often changes a share by 10 to 60% of itself, and typically moves a centre by 0.1 eV, or by 0.3 for an early metal's d and 0.7 for a metal's p."}, "notes": ["Our DFT code projects the states on free atoms' orbitals, made orthogonal by Löwdin's method, and our own script averages over energy, so counts and shares are approximate.", "A shell's centre is the mean energy of the middle 80% of its filled states, over all its element's atoms, and its marks are the means around their 10% and 90% points. Its count includes its share of the bonds, so a formally empty shell has one too.", "Energies are from the valence-band top, and states are counted down to −12 eV, or −17 for Pa 6d and At 6p. A shell may have gaps between its marks, so its centre is a mean and needn't be a level. Weight in a distant band can pull a mark far out, and the centre too.", "In reality the 5f states of Pa are much changed by spin–orbit coupling and by correlation, which are left out, so their figures are only a rough guide.", "The shares of the highest filled and the lowest empty state are means over any states that are degenerate with them. Those within 0.3 eV can differ, since a flatter band nearby can outweigh that state.", "The rest of the states lies in shells that aren't named, such as most elements' outer s, or in no orbital, as between the atoms. Most metals' empty p shells aren't projected on, so their neighbours' counts and shares take in part of that weight.", "The d shell of Pa is wide enough to take in part of the neighbours' states, so its weight in the filled states can be too high.", "These states are calculated without spin–orbit coupling, which would split At 6p.", "The remaining notes are on the crystal's structure and ground state.", "Nearly all the compounds of At and Fr from which the hull is built are copies of like elements' compounds, so a missing competing phase is likelier than usual.", "Few compounds of Pa have been made, so a missing competing phase is likelier than usual.", "Spin–orbit coupling, left out unless a result names it, is strong in At. In our r²SCAN tests it raised four astatides' formation energies by 0.2 eV per At atom, lowered KAtF₄'s by as much, and narrowed the astatides' gaps by up to 0.9 eV.", "A partly filled 5f shell has several states in r²SCAN, and a calculation can end in one that is up to 0.1 eV per atom above the lowest, with another gap and another ranking of the magnetic orders.", "With moments on an open 5f shell, the gap in r²SCAN+rVV10 was typically one to two thirds of HSE06's in our tests, both without spin–orbit coupling, which may narrow them.", "With spin–orbit coupling a gap in r²SCAN+rVV10 is usually too narrow, so it needn't be nearer the real one than the gap without.", "r²SCAN+rVV10 can choose the wrong magnetic order, or give one to a crystal that really has none."], "caution": "The crystal's structure or ground state is in some doubt; see the notes after the results.", "values": {"filled_shells": {"Pa 6d": {"electrons_per_atom": 2.4, "centre_eV": -3.72, "lower_mark_eV": -12.7, "upper_mark_eV": -2.2}, "Pa 5f": {"electrons_per_atom": 1.9, "centre_eV": -0.77, "lower_mark_eV": -2.2, "upper_mark_eV": 0.0}, "At 6p": {"electrons_per_atom": 5.3, "centre_eV": -2.4, "lower_mark_eV": -3.5, "upper_mark_eV": -1.5}}, "shares_within_0.3_eV_of_the_valence_band_top_percent": {"Pa 5f": 100}, "shares_within_0.3_eV_of_the_conduction_band_bottom_percent": {"Pa 5f": 85, "At 6p": 12, "Pa 6d": 1, "the rest": 2}, "shares_of_the_highest_filled_state_percent": {"Pa 5f": 100}, "shares_of_the_lowest_empty_state_percent": {"Pa 5f": 89, "At 6p": 8, "the rest": 3}}, "structure": {"cell": {"a": 12.198}, "sites": [["Fr", "8c", 0.25, 0.25, 0.25], ["Pa", "4a", 0, 0, 0], ["At", "24e", 0.2556, 0, 0]], "relaxed_in": "r²SCAN+rVV10", "starting_structure": "a guess, made by putting other elements into another crystal's structure, with its cell estimated from like compounds, by learned potentials and a fit to DFT's volumes"}, "ground_state": {"method": "r²SCAN+rVV10", "program": "our DFT code", "energy_above_hull_meV_per_atom": 0, "magnetic_order": "antiferromagnetic"}, "notes_on_the_results": {"notes": ["The remaining notes are on the crystal's structure and ground state.", "The ground state's moments on protactinium are the spins alone, without the orbital moments that spin–orbit coupling brings. The real moments on protactinium, and their order, may be quite different, or they may vanish.", "The spins lie 8.6 Å or more apart and hardly couple, so they would be paramagnetic at all but the lowest temperatures.", "The ground state's band edges weren't searched for again with spin–orbit coupling, so its gap with that may be too wide."]}, "run_times": {"this_property": ["Our DFT code, r²SCAN+rVV10 single point with density of states (18 atoms, 3×3×3 k-mesh, 245-point k-mesh for the density of states, spin-polarised): 1.8 min on 16 vCPUs (Intel Xeon)."]}}